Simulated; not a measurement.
{"reaction": "HfI4 + Al(CH3)2Cl → HfClI3 + Al(CH3)2I", "what": "Exchange of ligands in the gas: I on Hf changes places with Cl on the Al of Al(CH3)2Cl.", "about": "One reaction of two uncharged molecules in the gas. The first is a precursor for atomic layer or chemical vapour deposition, a fragment of one or the product of its earlier exchanges, and the other a co-reactant, etchant, by-product or radical that it may meet. Such reactions run where doses overlap, and are only analogues of those on a surface. The reaction was listed by rule, so the same pair may react faster in another way, and its molecules may never have been made. Each is taken as a monomer, though some, such as BH3 and many of Al's, dimerise. Formulas show which atoms are joined, and no multiple bonds.", "method": {"program": "PySCF 2.15.1, in Gaussian basis sets with density fitting. Elements beyond Kr have scalar-relativistic core potentials, and lighter ones no relativity.", "search": "The learned potential OrbMol-v2 searched each molecule's shapes, conformers and spins. It sought the path from random guesses with the bonds half made, and by drawing the free molecules together, and followed each saddle down on both sides. Isomers of one complex are taken to interconvert freely.", "structures": "The lowest few forms of each molecule and the lowest path's saddles were relaxed in ωB97X-D3(BJ), in def2-TZVP with def2-SVP on C and H. So were that path's intermediates, and the reactants' complex and the deepest one where the potential binds them by over 34 kJ/mol, in one whole spin. That functional also gave the harmonic vibrations (by finite differences), the dipoles, the Mayer bond orders and the Hirshfeld charges, whose free atoms are spherical, spin-restricted Hartree–Fock ones.", "energies": "Single points on those structures in def2-TZVPD, with no counterpoise correction. ωB97M-V is the main method, and each molecule has the spin that is lowest in it. Open shells are unrestricted, and so is a singlet saddle, pair's complex or molecule with a partly filled d shell, where ωB97X-D3(BJ) finds that lower. Those states were tested for stability only in that functional, from which the others start. The d⁰ molecules of Cr, Ru and Os were tested too, unless a doubt says otherwise, but are taken as open shells only where all four functionals prefer that by 8 kJ/mol or more, since exact exchange favours it. Other singlet molecules are restricted and untested. r²SCAN has no exact exchange, and usually puts barriers too low. Spin–orbit coupling is left out, but for the levels of free O, OH and halogen atoms, which are from separate first-order PBE0 runs in our DFT code.", "CCSD(T)": "On restricted Hartree–Fock orbitals with a frozen core, in def2-TZVPP, plus MP2's change on going to def2-QZVPP. It isn't extrapolated to a complete basis. Transition metals' outer s and p shells, and the d shells of Ga to Br and In to I, are correlated in these valence bases with no counterpoise correction, which overbinds their saddles and complexes (by up to 26 kJ/mol, or 39%, in a few tests in MP2).", "thermal_terms": "Ideal gases at 1 bar, of rigid rotors with unscaled harmonic vibrations, each in one conformer. The entropy of modes under about 100 cm⁻¹ is damped by Grimme's formula. All the methods share these terms.", "rates": "Transition-state theory from the free reactants over each saddle, with Eckart's tunnelling. That is in series with their meeting, as hard spheres 5 Å across, and with the products' parting, by detailed balance with such a meeting (or for a single product, with its falling apart at kT/h). They're forward rates, in the limit of high pressure, with any complex in a steady state. An error of 10 kJ/mol changes one eightfold at 300 °C. The shared entropies' error can be tenfold too, and isn't in the spread."}, "known_errors": ["Against measurements on small molecules, ωB97M-V missed three of our five marks. Its reaction enthalpies are off by 7 kJ/mol on average (8%) in 27 cases with no transition metal, which passed, and by 20 (24%) in 14 with one, which missed. Its 16 rates of abstraction are off threefold on average, which passed. Its 12 other rates are off twentyfold, and their changes between like cases by 106%, which missed. The worst are its only two of transition metals: Ti(NMe2)4 with NH3 is ten million times too slow, for no known reason, and Fe(CO)4 with H2, which changes spin, 20,000 times too fast. Its 20 activation energies are off by 7 kJ/mol (42%), which missed. In that order CCSD(T), which lacks that Ti case, is off by 6%, 16%, elevenfold, eightfold and 21%. Four more cases have no calculated rate. Nearly all the rates are of silanes and germanes, and none is of Mo, W, Ru, Rh or Ir, nor of an exchange between centres, a silylation, an addition to an oxo or a transfer of O.", "In 47 random cases with a rate, most of them small, a separate search from other random starts gave one over ten times higher in 1 (2%), by 300,000 times, and over ten times lower in 2.", "DFT refines only the potential's lowest saddle for a stage, unless that fails. "], "molecules": {"HfI4": {"spin": "singlet", "reacting_bonds": ["Hf–I 2.64 Å, order 1.26"], "charges_e": ["Hf +0.39"], "dipole_D": 0.0, "symmetry_number": 12}, "Al(CH3)2Cl": {"spin": "singlet", "reacting_bonds": ["Al–Cl 2.11 Å, order 1.14"], "charges_e": ["Al +0.58"], "dipole_D": 2.18, "symmetry_number": 2}, "HfClI3": {"spin": "singlet", "reacting_bonds": ["Hf–Cl 2.31 Å, order 1.20"], "charges_e": ["Hf +0.45"], "dipole_D": 0.43, "symmetry_number": 3}, "Al(CH3)2I": {"spin": "singlet", "reacting_bonds": ["Al–I 2.47 Å, order 1.13"], "charges_e": ["Al +0.53"], "dipole_D": 2.25, "symmetry_number": 2}}, "reaction_enthalpy_at_298_K_kJ_mol": {"ωB97M-V": -3.9, "PW6B95-D3(BJ)": 0.0, "PBE0-D3(BJ)": -2.9, "r²SCAN-D4": -3.6, "CCSD(T)": 0.9, "range": "4.8 kJ/mol, of values near zero", "signs": "too near zero to tell"}, "of_which_zero_point_kJ_mol": 0.2, "reaction_entropy_at_298_K_J_mol_K": 17.3, "ωB97M-V_reaction_free_energy_at_1_bar_kJ_mol": {"100 °C": -10.5, "200 °C": -12.5, "300 °C": -14.4, "400 °C": -16.5}, "paths": [{"whole_spin": "singlet", "tries": 64, "path": "The lowest found. A lower one may exist.", "stages": [{"no_barrier": "On the potential the free reactants can fall together into an intermediate with both the old and the new bonds with no barrier. ωB97X-D3(BJ) single points at 21 places on that approach, from +5 to -109 kJ/mol over those molecules in their lowest spins, show none over 4 kJ/mol, though one between two of them wouldn't show, and that functional and basis tend to bind more than ωB97M-V does."}, {"no_barrier": "On the potential the free products can fall together into an intermediate with both the old and the new bonds with no barrier. ωB97X-D3(BJ) single points at 22 places on that approach, from +4 to -114 kJ/mol over those molecules in their lowest spins, show none over 4 kJ/mol, though one between two of them wouldn't show, and that functional and basis tend to bind more than ωB97M-V does."}], "lowest_complexes_found": [{"what": "an intermediate with both the old and the new bonds", "enthalpy_over_the_free_reactants_at_298_K_kJ_mol": {"ωB97M-V": -74.0, "PW6B95-D3(BJ)": -79.7, "PBE0-D3(BJ)": -77.9, "r²SCAN-D4": -65.4, "range": "14.3 kJ/mol, 19% of their mean size", "signs": "agree"}, "entropy_at_298_K_J_mol_K": -163.4, "parting": ["Hf–I 2.82 Å, order 0.75", "Al–Cl 2.28 Å, order 0.63"], "forming": ["Hf–Cl 2.58 Å, order 0.57", "Al–I 2.66 Å, order 0.55"], "charge_on_the_first_reactants_atoms_e": 0.03}]}], "rates": {"no_saddle": "The methods enter only by the reaction's free energy, so their agreement says nothing of the rate's error.", "°C": [100, 200, 300, 400], "log10_rate_constant_cm3_per_molecule_and_s": {"ωB97M-V": [-9.6, -9.6, -9.5, -9.5], "PW6B95-D3(BJ)": [-9.7, -9.6, -9.6, -9.5], "PBE0-D3(BJ)": [-9.6, -9.6, -9.6, -9.5], "r²SCAN-D4": [-9.6, -9.6, -9.5, -9.5], "CCSD(T)": [-9.7, -9.6, -9.6, -9.6], "range": [0.1, 0.0, 0.1, 0.1]}, "ωB97M-V_log10_chance_per_collision": [0.0, 0.0, 0.0, 0.0], "ωB97M-V_limited_at_300_°C_by": "the reactants' meeting, so this is only a ceiling, and the need to line up can make the real rate far lower"}, "run_times": ["search over shapes, conformers and spins, with the learned potential OrbMol-v2, 4 runs (5 to 10 atoms): 14 to 28 s each on 4 vCPUs (AMD EPYC, Intel Xeon).", "ωB97X-D3(BJ) relaxations and vibrations, and single points in four functionals, in PySCF, 2 runs (5 atoms): 308 to 312 s each on 8 vCPUs (AMD EPYC).", "ωB97X-D3(BJ) relaxations and vibrations, and single points in four functionals, in PySCF, 2 runs (10 atoms): 141 to 277 s each on 4 vCPUs (AMD EPYC).", "search for a reaction's path, with the learned potential OrbMol-v2 (15 atoms): 382 s on 16 vCPUs (AMD EPYC).", "ωB97X-D3(BJ) single points along a path, in PySCF, 2 runs (15 atoms): 621 to 827 s each on 16 vCPUs (AMD EPYC).", "ωB97X-D3(BJ) relaxation of a complex, its vibrations, and single points in four functionals, in PySCF (15 atoms): 3,049 s on 16 vCPUs (AMD EPYC).", "CCSD(T) in a triple-zeta basis, and MP2 in that and a quadruple-zeta one, in PySCF, 2 runs (5 atoms): 960 to 1,367 s each on 16 vCPUs (AMD EPYC).", "CCSD(T) in a triple-zeta basis, and MP2 in that and a quadruple-zeta one, in PySCF, 2 runs (10 atoms): 167 to 258 s each on 8 vCPUs (AMD EPYC)."]}